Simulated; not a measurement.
{"material": "C2/c Ta₂O₅(100) on P6₃/mmc InGaO₃(0001)", "family": "junctions of semiconductors and insulators", "design": {"substrate": "InGaO3", "film": "Ta2O5", "fit": 1}, "method": "One abrupt interface between two stoichiometric slabs in vacuum, at 0 K, with the film strained to the substrate. Indices are on the axes of each space group's standard setting. Each crystal was relaxed beforehand in r²SCAN+rVV10 in VASP. The learned potential PET-MAD ranked its faces and endings, and with D3 chose the arrangement, and but for magnetic metals and some other magnets set the film's thinning and inner displacements and each slab's far face, which DFT holds as they are. r²SCAN+rVV10 in our DFT code (PAW, 480 eV, dipole correction) relaxed up to 6 Å on each side of the interface, and the same atoms of each slab alone, for up to three pairs of endings. The values are those of the pair with the highest work of separation less the cost of its two cuts, which is the potential's less what the bare slabs gain in DFT. Band edges are those of the unstrained bulk crystals in HSE06, plus any spin–orbit shift from r²SCAN in VASP, lined up by the atoms' potentials in each slab's middle, and followed to the interface along any field there.", "check_against_measurements": {"summary": "The valence offsets were compared with published measurements on 103 pairs, whatever face was measured, and the conduction offsets on 40, many of them derived from measured gaps. They were 0.91 and 0.93 eV off (root mean square). Half of the valence offsets were within 0.38 eV, but 19 missed by over 1 eV, and the worst by 3.9 eV. Sorted afterwards, those with a face that is said to be made neutral by a partly filled plane, or with a warning of a field, did no better than predicting no change, and those with a gap of over 6 eV were about 1.2 eV off. The work and the dipole are unchecked. About a fifth of the library was added after this comparison: most of its magnets, ordered alloys and semimetals, every crystal of over 24 atoms, and those with Pr, Nd or a noble gas.", "properties": {"valence offset": {"bar": "missed, with a mean error in a change of 0.92 eV, against a bar of 0.35 and 1.76 for predicting no change", "least_change_taken_as_resolved": "0.95 eV"}, "conduction offset": {"bar": "missed, with a mean error in a change of 0.70 eV, against a bar of 0.35 and 1.42 for predicting no change", "least_change_taken_as_resolved": "0.95 eV"}}}, "known_limit": "Our DFT code often warns that a k-mesh, which is shifted off Γ, lacks the crystal's symmetry. For 107 bulk crystals with that warning, the HSE06 gaps were within 0.1 eV of VASP's. Its effect on the slabs is untested.", "warnings": ["This is the B form of Ta₂O₅, which is made under pressure, and not the form of usual films.", "Nothing tests how far the two crystals would react in time, or whether this interface could be grown. Other faces, endings or oxygen contents can give very different values."], "caution": "Some of these results are doubtful; see the notes after them.", "substrate": {"formula": "InGaO3", "space_group": "P6_3/mmc", "lattice_lengths_A": [3.322, 3.322, 12.027], "face": "(0001)", "cells_in_the_ending": 2, "outer_planes_before_relaxing": "GaO, O₂ at 2.0 Å", "on_the_relaxed_bare_face": "each element's outermost atom lies at a depth of 0.0 Å for O, 0.7 Å for Ga and 3.5 Å for In", "hse06_gap_eV": 3.3, "r2scan_rvv10_gap_without_spin_orbit_coupling_eV": 2.19, "spin_orbit_coupling_included": true, "bare_ionisation_energy_eV": 8.01, "bare_electron_affinity_eV": 4.71}, "film": {"formula": "Ta2O5", "space_group": "C2/c", "lattice_lengths_A": [12.798, 4.838, 5.511], "face": "(100)", "cells_in_the_ending": 1, "outer_planes_before_relaxing": "O₂, Ta₂ at 0.8 Å, O₂ at 1.2 Å, O₂ at 2.5 Å", "on_the_relaxed_bare_face": "each element's outermost atom lies at a depth of 0.0 Å for O and 0.7 Å for Ta", "note": "The lattice lengths are the unstrained crystal's, and the bare levels the strained film's.", "hse06_gap_eV": 4.69, "r2scan_rvv10_gap_without_spin_orbit_coupling_eV": 3.68, "spin_orbit_coupling_included": true, "bare_ionisation_energy_eV": 8.66, "bare_electron_affinity_eV": 3.97}, "fit": "2 cells of Ta₂O₅(100) on 6 of InGaO₃(0001), with [001] along [01-10], in 57.3 Å² and 174 atoms; the film is strained by +4.4% and +3.0% in the plane and −2.4% along its normal", "values": {"valence_offset_eV": 0.47, "conduction_offset_eV": 1.86, "work_of_separation_J_per_m2": 1.41, "shortest_distance_across_A": 1.81, "interface_dipole_eV": 1.12, "alignment": "staggered (type II), with the lower conduction edge in InGaO₃ and the higher valence edge in Ta₂O₅"}, "standard_errors": {}, "definitions": {"valence_offset_eV": "The film's valence edge less the substrate's.", "conduction_offset_eV": "The film's conduction edge less the substrate's.", "work_of_separation_J_per_m2": "The energy to part the interface into two relaxed slabs, with the film still strained.", "shortest_distance_across_A": "The shortest distance between an atom of the substrate and one of the film.", "interface_dipole_eV": "How far joining raises the film's levels against the substrate's, from where a common vacuum level puts them."}, "search": ["the learned potential PET-MAD, with D3's dispersion, relaxed 32 placings, and has a work of separation of 1.37 J/m² for this one", "InGaO₃(0001) is made neutral by a partly filled outer plane, and ends, before relaxing and in 2 cells of its face, in GaO, O₂ at 2.0 Å", "Ta₂O₅ ends, before relaxing and in one cell of its face, in O₂, Ta₂ at 0.8 Å, O₂ at 1.2 Å, O₂ at 2.5 Å"], "other_endings": [], "bonding": "shortest distance across 1.81 Å (O–Ga, the film's atom first); contacts within 1.17 times their covalent radii and 0.7 Å of both atoms' shortest: O–Ga 5.2 per nm² at 1.81–1.98 Å, Ta–O 5.2 per nm² at 1.94–2.16 Å", "structure": {"cell_A": [[-4.982, -2.877, 0.0], [4.982, -8.63, 0.0], [0.0, 0.0, 50.4]], "symbols": "Ga O O O In In O O Ga O Ga O O O In In O O Ga O Ga O O O In In O O O Ga Ga O O O In In O O Ga O Ga O O O In In O O Ga O Ga O O O In In O O O Ga Ga O O O In In O O Ga O Ga O O O In In O O Ga O Ga O O O In In O O O Ga O O Ta Ta O O O O O O Ta Ta O O O O Ta Ta O O O O O O Ta Ta O O O O Ta Ta O O O O O O Ta Ta O O O O Ta Ta O O O O O O Ta Ta O O O O Ta Ta O O O O O O Ta Ta O O O O Ta Ta O O O O O O Ta Ta O O", "substrate_atoms": 90, "positions_from_the_learned_potential_A": [[0.37, -7.46, 7.27], [-0.4, -5.99, 6.57], [1.62, -4.82, 9.14], [0.04, -7.65, 9.05], [3.28, -5.78, 10.09], [0.03, -5.73, 10.25], [-0.01, -3.84, 11.25], [-1.65, -6.7, 11.18], [-0.0, -3.84, 13.17], [-1.66, -8.63, 13.17], [-1.66, -6.71, 13.17], [-0.0, -5.75, 13.17], [-0.0, -3.84, 15.13], [-1.66, -6.71, 15.13], [-1.66, -8.63, 16.18], [-0.0, -5.75, 16.18], [1.66, -4.79, 17.23], [-0.0, -7.67, 17.23], [1.66, -4.79, 19.18], [-1.66, -8.63, 19.18], [-0.0, -7.67, 19.18], [-0.0, -5.75, 19.18], [1.64, -4.82, 21.07], [0.02, -7.72, 21.18], [3.3, -5.79, 22.06], [0.04, -5.78, 22.25], [0.41, -3.91, 23.36], [-1.75, -6.71, 23.09], [2.73, -5.29, 25.53], [1.93, -4.11, 24.41], [-1.29, -4.58, 7.27], [-2.06, -3.11, 6.57], [-0.04, -1.94, 9.14], [-1.62, -4.77, 9.05], [1.62, -2.9, 10.09], [-1.63, -2.86, 10.25], [3.31, -9.59, 11.25], [-3.31, -3.83, 11.18], [-1.66, -0.96, 13.17], [1.66, -2.88, 13.17], [-3.32, -3.84, 13.17], [-1.66, -2.88, 13.17], [-1.66, -0.96, 15.13], [-3.32, -3.84, 15.13], [1.66, -2.88, 16.18], [-1.66, -2.88, 16.18], [-0.0, -1.92, 17.23], [-1.66, -4.79, 17.23], [-0.0, -1.92, 19.18], [1.66, -2.88, 19.18], [-1.66, -4.79, 19.18], [-1.66, -2.88, 19.18], [-0.02, -1.91, 21.14], [-1.54, -4.7, 21.16], [-3.28, -5.72, 21.86], [-1.67, -2.8, 22.23], [-1.69, -0.98, 23.23], [-3.25, -3.93, 23.22], [-2.72, -5.67, 25.7], [-3.15, -3.97, 25.06], [-2.95, -1.71, 7.27], [1.26, -8.86, 6.57], [3.28, -7.69, 9.14], [1.7, -10.52, 9.05], [4.94, -8.65, 10.09], [1.69, -8.61, 10.25], [1.65, -6.72, 11.25], [0.01, -9.58, 11.18], [1.66, -6.71, 13.17], [0.0, 0.0, 13.17], [-0.0, -9.59, 13.17], [1.66, -8.63, 13.17], [1.66, -6.71, 15.13], [-0.0, -9.59, 15.13], [0.0, 0.0, 16.18], [1.66, -8.63, 16.18], [3.32, -7.67, 17.23], [1.66, -10.55, 17.23], [3.32, -7.67, 19.18], [0.0, 0.0, 19.18], [1.66, -10.55, 19.18], [1.66, -8.63, 19.18], [3.35, -7.7, 21.13], [1.55, -10.54, 21.23], [4.93, -8.62, 22.34], [1.67, -8.61, 22.31], [1.69, -6.68, 23.23], [-0.3, -9.6, 23.55], [-4.7, -3.17, 25.55], [3.87, -6.74, 25.23], [-1.66, -4.99, 43.83], [3.31, -7.84, 43.83], [0.17, -5.25, 43.16], [-0.98, -9.01, 43.16], [2.09, -5.67, 43.2], [-0.39, -7.13, 43.21], [-0.74, -9.47, 41.35], [-0.11, -4.82, 41.35], [1.81, -6.13, 39.98], [-0.92, -7.15, 39.99], [3.59, -6.24, 39.6], [-0.12, -5.57, 39.59], [0.76, -8.97, 38.84], [1.09, -3.77, 38.85], [-1.66, -8.22, 37.75], [0.5, -6.24, 37.74], [0.48, -8.08, 36.99], [1.71, -4.45, 36.99], [2.26, -8.19, 36.61], [-2.48, -5.74, 36.6], [1.68, -5.28, 35.27], [-0.28, -7.71, 35.27], [-0.86, -4.8, 33.93], [3.88, -7.25, 33.94], [0.93, -4.92, 33.55], [-0.31, -8.55, 33.55], [-1.92, -7.64, 32.79], [0.9, -6.75, 32.8], [0.67, -4.02, 31.68], [0.33, -9.21, 31.7], [-2.2, -6.76, 30.9], [1.5, -7.45, 30.96], [-0.41, -6.91, 30.56], [2.28, -5.85, 30.56], [1.51, -8.26, 29.15], [-2.66, -6.37, 29.09], [-0.56, -6.93, 27.3], [1.96, -5.92, 27.87], [1.22, -7.65, 27.43], [2.42, -4.2, 27.3], [2.86, -7.88, 26.37], [-1.67, -3.1, 25.63], [0.83, -9.31, 43.83], [0.81, -3.53, 43.83], [2.66, -9.56, 43.16], [-3.47, -4.69, 43.16], [-0.41, -1.36, 43.2], [-2.88, -2.82, 43.21], [-3.24, -5.15, 41.35], [2.38, -9.13, 41.35], [-0.68, -1.81, 39.98], [-3.41, -2.84, 39.99], [1.1, -1.92, 39.6], [2.37, -9.88, 39.59], [-1.74, -4.66, 38.84], [3.58, -8.08, 38.85], [-4.15, -3.91, 37.75], [-1.99, -1.92, 37.74], [-2.01, -3.76, 36.99], [4.2, -8.76, 36.99], [-0.23, -3.88, 36.61], [0.01, -10.05, 36.6], [-0.81, -0.97, 35.27], [-2.77, -3.4, 35.27], [1.63, -9.12, 33.93], [1.39, -2.94, 33.94], [3.42, -9.23, 33.55], [-2.8, -4.23, 33.55], [-4.41, -3.33, 32.79], [-1.59, -2.44, 32.8], [3.12, -8.33, 31.69], [-2.17, -4.92, 31.68], [0.28, -11.07, 30.9], [-0.98, -3.12, 30.92], [-2.91, -2.54, 30.57], [-0.18, -1.51, 30.54], [-1.02, -3.89, 29.24], [-0.34, -10.58, 29.2], [-3.16, -3.13, 27.8], [-0.86, -1.33, 27.82], [-1.16, -3.09, 27.42], [0.12, -11.23, 27.37], [0.5, -3.89, 27.06], [0.28, -9.35, 26.63]], "relaxed_positions_A": [[0.37, -7.46, 7.27], [-0.4, -5.99, 6.57], [1.62, -4.82, 9.14], [0.04, -7.65, 9.05], [3.28, -5.78, 10.09], [0.03, -5.73, 10.25], [-0.01, -3.84, 11.25], [-1.65, -6.7, 11.18], [0.0, -3.84, 13.17], [-1.66, -8.63, 13.17], [-1.66, -6.71, 13.17], [0.0, -5.75, 13.17], [0.0, -3.84, 15.13], [-1.66, -6.71, 15.13], [-1.66, -8.63, 16.18], [0.0, -5.75, 16.18], [1.66, -4.79, 17.23], [0.0, -7.67, 17.23], [1.66, -4.79, 19.18], [-1.66, -8.63, 19.18], [0.0, -7.67, 19.18], [0.0, -5.75, 19.18], [1.63, -4.82, 21.06], [0.01, -7.71, 21.16], [3.29, -5.8, 22.07], [0.03, -5.79, 22.27], [0.4, -3.91, 23.36], [-1.76, -6.71, 23.09], [2.76, -5.3, 25.5], [1.92, -4.09, 24.43], [-1.29, -4.58, 7.27], [-2.06, -3.11, 6.57], [-0.04, -1.94, 9.14], [-1.62, -4.77, 9.05], [1.62, -2.9, 10.09], [-1.63, -2.86, 10.25], [3.31, -9.59, 11.25], [-3.31, -3.83, 11.18], [-1.66, -0.96, 13.17], [1.66, -2.88, 13.17], [-3.32, -3.84, 13.17], [-1.66, -2.88, 13.17], [-1.66, -0.96, 15.13], [-3.32, -3.84, 15.13], [1.66, -2.88, 16.18], [-1.66, -2.88, 16.18], [0.0, -1.92, 17.23], [-1.66, -4.79, 17.23], [0.0, -1.92, 19.18], [1.66, -2.88, 19.18], [-1.66, -4.79, 19.18], [-1.66, -2.88, 19.18], [-0.03, -1.91, 21.13], [-1.54, -4.7, 21.15], [-3.29, -5.72, 21.86], [-1.66, -2.81, 22.26], [-1.69, -0.97, 23.23], [-3.26, -3.93, 23.2], [-2.7, -5.64, 25.69], [-3.16, -3.95, 25.06], [-2.95, -1.71, 7.27], [1.26, -8.86, 6.57], [3.28, -7.69, 9.14], [1.7, -10.52, 9.05], [4.94, -8.65, 10.09], [1.69, -8.61, 10.25], [1.65, -6.72, 11.25], [0.01, -9.58, 11.18], [1.66, -6.71, 13.17], [0.0, 0.0, 13.17], [0.0, -9.59, 13.17], [1.66, -8.63, 13.17], [1.66, -6.71, 15.13], [0.0, -9.59, 15.13], [0.0, 0.0, 16.18], [1.66, -8.63, 16.18], [3.32, -7.67, 17.23], [1.66, -10.55, 17.23], [3.32, -7.67, 19.18], [0.0, 0.0, 19.18], [1.66, -10.55, 19.18], [1.66, -8.63, 19.18], [3.34, -7.7, 21.12], [1.56, -10.55, 21.22], [4.93, -8.62, 22.35], [1.66, -8.62, 22.31], [1.68, -6.7, 23.23], [-0.29, -9.59, 23.52], [-4.71, -3.1, 25.49], [3.9, -6.75, 25.23], [-1.66, -4.98, 43.78], [3.31, -7.82, 43.78], [0.18, -5.23, 43.11], [-0.98, -8.99, 43.11], [2.09, -5.66, 43.15], [-0.39, -7.12, 43.16], [-0.74, -9.45, 41.3], [-0.11, -4.8, 41.3], [1.81, -6.11, 39.94], [-0.91, -7.14, 39.94], [3.59, -6.22, 39.55], [-0.12, -5.55, 39.55], [0.76, -8.96, 38.8], [1.09, -3.75, 38.8], [-1.65, -8.21, 37.7], [0.51, -6.22, 37.7], [0.48, -8.06, 36.94], [1.72, -4.43, 36.94], [2.26, -8.18, 36.56], [-2.48, -5.72, 36.55], [1.69, -5.27, 35.22], [-0.27, -7.69, 35.22], [-0.85, -4.78, 33.89], [3.88, -7.24, 33.89], [0.93, -4.9, 33.5], [-0.3, -8.53, 33.5], [-1.92, -7.63, 32.75], [0.9, -6.74, 32.75], [0.67, -4.0, 31.63], [0.33, -9.2, 31.65], [-2.2, -6.74, 30.87], [1.51, -7.43, 30.92], [-0.41, -6.9, 30.5], [2.28, -5.83, 30.52], [1.52, -8.27, 29.12], [-2.68, -6.34, 29.06], [-0.55, -6.93, 27.3], [1.98, -5.92, 27.86], [1.22, -7.65, 27.41], [2.42, -4.2, 27.3], [2.89, -7.89, 26.38], [-1.66, -3.08, 25.57], [0.83, -9.29, 43.78], [0.82, -3.51, 43.78], [2.67, -9.54, 43.11], [-3.47, -4.67, 43.11], [-0.4, -1.34, 43.15], [-2.88, -2.8, 43.16], [-3.23, -5.14, 41.3], [2.38, -9.12, 41.3], [-0.68, -1.8, 39.94], [-3.4, -2.82, 39.94], [1.1, -1.9, 39.55], [2.37, -9.87, 39.55], [-1.73, -4.64, 38.8], [3.58, -8.07, 38.8], [-4.15, -3.89, 37.7], [-1.98, -1.91, 37.7], [-2.01, -3.74, 36.94], [4.21, -8.75, 36.94], [-0.23, -3.86, 36.56], [0.01, -10.03, 36.55], [-0.8, -0.95, 35.22], [-2.77, -3.38, 35.22], [1.64, -9.1, 33.89], [1.39, -2.92, 33.89], [3.42, -9.21, 33.5], [-2.8, -4.22, 33.5], [-4.41, -3.31, 32.75], [-1.59, -2.42, 32.75], [3.13, -8.31, 31.63], [-2.16, -4.91, 31.63], [0.29, -11.06, 30.87], [-0.98, -3.11, 30.88], [-2.91, -2.53, 30.52], [-0.18, -1.5, 30.49], [-1.0, -3.9, 29.19], [-0.34, -10.56, 29.15], [-3.15, -3.16, 27.74], [-0.8, -1.38, 27.76], [-1.14, -3.13, 27.37], [0.12, -11.24, 27.36], [0.51, -3.94, 26.97], [0.3, -9.34, 26.62]], "largest_force_eV_per_A": 0.053}, "notes_on_the_results": {"warnings": ["InGaO₃'s bare levels, and so the dipole, are those of its partly filled plane, and may be far from a real surface's. So may the line-up, where the crystals hardly bond.", "The joined cell has rearranged, moving an atom of Ga in InGaO₃ by 1.6 Å and an atom of O in Ta₂O₅ by 2.6 Å, and another search could end elsewhere.", "The crystals have begun to react or mix, and the values include that. These atoms have lost at least half of their shortest bonds to their own crystal, and are bonded to the other: 1 O of InGaO₃ (from Ga to Ta) and 1 O of Ta₂O₅ (from Ta to Ga)."]}, "run_times": ["structure search with the learned potential PET-MAD and D3 (174 atoms): 773 s on 16 vCPUs (AMD EPYC).", "r²SCAN+rVV10 potentials and edges of a bulk crystal in our DFT code, 2 runs (10 to 14 atoms): 6 to 9 s each on 16 vCPUs (AMD EPYC, Intel Xeon).", "HSE06 band edges of a bulk crystal in our DFT code, 2 runs (10 to 14 atoms): 8 to 10 s each on 16 vCPUs (AMD EPYC).", "r²SCAN+rVV10 relaxation of a slab in our DFT code, 3 runs (84 to 174 atoms): 73 to 587 s each on 16 vCPUs (AMD EPYC).", "r²SCAN+rVV10 single point of a slab in our DFT code, 3 runs (84 to 174 atoms): 36 to 148 s each on 16 vCPUs (AMD EPYC)."]}